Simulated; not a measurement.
{"material": "amorphous Si₈₄Ta₁₆ oxide", "family": "silicate, aluminate and oxynitride glasses", "design": {"Al": 0, "Mg": 0, "Sr": 0, "La": 0, "Y": 0, "Sc": 0, "Ta": 16, "Ti": 0, "nitrogen": 0}, "nominal_atomic_percent": {"Si": 27.27, "Ta": 5.2, "O": 67.53}, "method": "One small cell of this glass, which a learned potential quenched from the melt. r²SCAN in the DFT code relaxed the atoms without spin, in a cell whose volume the potential had set, and HSE06 was run on the result. A gap lies between a cell's highest filled and lowest empty levels at Γ, so tail and defect states count. The formation energy is from the elements' crystals and O₂ and N₂ molecules, with no correction. The quench is many orders of magnitude faster than any real melt's, and the glass has no hydrogen or pores, so a deposited film may be denser or lighter. This composition may crystallise or unmix when it is really melted.", "check_against_measurements": "None of these values has been checked against measurements.", "atoms_in_the_cell": {"O": 54, "Si": 22, "Ta": 4}, "shows_crystalline_order": false, "formation_energy_ev_per_atom": -2.901, "r2scan_gap_ev": 3.74, "hse06_gap_ev": 4.904, "relaxation": {"converged": true, "steps": 8, "energy_change_ev": -0.176, "largest_force_left_ev_per_angstrom": 0.038}, "structure_from_the_learned_potential": {"cubic_cell_side_angstrom": 10.783, "positions_angstrom": {"O": [[1.357, 3.507, 9.014], [0.059, 9.848, 8.743], [0.624, 0.737, 4.697], [4.633, 7.258, 7.58], [6.056, 4.807, 10.086], [2.66, 10.165, 3.831], [5.142, 0.167, 3.961], [4.556, 8.449, 10.058], [6.656, 0.155, 6.127], [2.177, 4.871, 3.872], [7.938, 8.925, 5.098], [3.059, 9.447, 8.012], [6.925, 2.251, 9.908], [1.431, 4.249, 6.342], [5.88, 5.023, 2.934], [4.197, 0.223, 10.495], [4.687, 4.8, 6.414], [2.302, 7.364, 8.909], [7.623, 3.255, 1.486], [1.258, 9.344, 6.089], [2.69, 6.491, 5.988], [3.684, 1.254, 2.079], [10.508, 2.872, 0.316], [2.101, 1.838, 0.084], [5.299, 3.13, 8.176], [9.184, 1.054, 9.354], [0.846, 6.779, 2.403], [8.211, 9.403, 2.4], [0.292, 2.029, 7.034], [8.073, 6.606, 9.468], [7.68, 5.775, 1.24], [8.644, 4.286, 9.99], [4.486, 2.833, 10.753], [9.489, 2.693, 5.119], [0.345, 8.921, 3.782], [5.01, 2.2, 5.743], [10.089, 4.479, 7.753], [7.119, 3.7, 6.143], [4.265, 9.492, 1.837], [6.515, 7.613, 3.114], [1.931, 4.339, 0.85], [8.439, 0.821, 1.146], [8.318, 9.688, 7.835], [6.465, 9.851, 0.473], [0.342, 6.387, 4.925], [4.993, 6.804, 4.887], [3.937, 6.555, 2.43], [8.189, 4.404, 3.744], [7.117, 1.948, 4.221], [0.162, 6.056, 10.316], [9.302, 0.25, 5.979], [10.605, 7.312, 7.774], [8.892, 9.48, 10.481], [9.139, 7.244, 3.481]], "Si": [[7.534, 5.398, 10.436], [1.62, 5.465, 5.323], [7.361, 4.587, 2.344], [3.744, 8.121, 8.678], [1.233, 3.183, 10.618], [9.27, 10.241, 9.083], [8.0, 10.06, 0.944], [1.236, 10.01, 4.595], [5.552, 3.461, 6.627], [10.722, 7.357, 3.67], [7.918, 8.317, 3.558], [5.347, 6.517, 3.332], [8.036, 10.087, 6.265], [0.608, 3.537, 7.56], [5.954, 1.094, 4.995], [3.918, 10.658, 2.939], [5.684, 3.239, 9.735], [3.631, 1.542, 0.465], [7.984, 3.204, 4.82], [4.885, 9.664, 0.321], [10.334, 1.441, 5.708], [4.294, 6.349, 6.265]], "Ta": [[2.291, 5.638, 2.173], [8.654, 2.343, 10.778], [9.856, 5.979, 8.951], [1.21, 8.67, 7.863]]}}, "structure_relaxed_by_dft": {"cubic_cell_side_angstrom": 10.783, "positions_angstrom": {"O": [[1.379, 3.482, 9.01], [0.057, 9.911, 8.732], [0.628, 0.748, 4.684], [4.609, 7.272, 7.587], [6.059, 4.811, 10.145], [2.667, 10.193, 3.818], [5.148, 0.201, 3.951], [4.529, 8.449, 10.064], [6.643, 0.152, 6.126], [2.156, 4.845, 3.882], [7.943, 8.955, 5.06], [3.049, 9.466, 7.997], [6.889, 2.227, 9.96], [1.43, 4.223, 6.351], [5.891, 5.014, 2.958], [4.191, 0.231, 10.487], [4.724, 4.816, 6.399], [2.268, 7.409, 8.911], [7.636, 3.239, 1.514], [1.267, 9.347, 6.057], [2.692, 6.462, 6.002], [3.691, 1.269, 2.062], [10.499, 2.855, 0.296], [2.085, 1.828, 0.091], [5.33, 3.161, 8.19], [9.147, 1.072, 9.336], [0.868, 6.752, 2.424], [8.233, 9.366, 2.357], [0.303, 2.001, 7.038], [8.069, 6.618, 9.521], [7.704, 5.761, 1.27], [8.619, 4.267, 9.981], [4.459, 2.848, 10.74], [9.527, 2.721, 5.125], [0.365, 8.928, 3.758], [5.029, 2.22, 5.751], [10.087, 4.447, 7.753], [7.15, 3.696, 6.161], [4.27, 9.512, 1.835], [6.521, 7.601, 3.118], [1.936, 4.319, 0.869], [8.421, 0.8, 1.122], [8.318, 9.685, 7.807], [6.455, 9.842, 0.46], [0.361, 6.395, 4.934], [4.965, 6.823, 4.881], [3.928, 6.519, 2.434], [8.198, 4.407, 3.76], [7.147, 1.946, 4.247], [0.118, 5.909, 10.258], [9.292, 0.268, 5.957], [10.645, 7.328, 7.806], [8.878, 9.476, 10.439], [9.153, 7.245, 3.493]], "Si": [[7.548, 5.399, 10.461], [1.612, 5.455, 5.357], [7.375, 4.572, 2.357], [3.713, 8.146, 8.68], [1.216, 3.169, 10.613], [9.252, 10.266, 9.057], [7.994, 10.047, 0.909], [1.251, 10.029, 4.581], [5.585, 3.473, 6.639], [10.738, 7.368, 3.687], [7.923, 8.321, 3.539], [5.354, 6.5, 3.346], [8.029, 10.101, 6.248], [0.601, 3.509, 7.576], [5.963, 1.112, 5.002], [3.928, 10.687, 2.926], [5.687, 3.26, 9.759], [3.625, 1.551, 0.449], [8.007, 3.206, 4.836], [4.872, 9.671, 0.308], [10.341, 1.446, 5.701], [4.296, 6.357, 6.279]], "Ta": [[2.288, 5.595, 2.196], [8.62, 2.336, 0.001], [9.815, 5.962, 8.913], [1.197, 8.722, 7.851]]}}, "run_times": ["a learned potential's quench at 7 K/ps in LAMMPS, 4 melts to a run, 4 runs (397 to 401 atoms): 3,185 to 3,726 s each on 4 vCPUs (AMD EPYC).", "a learned potential's quench of 6 small cells in LAMMPS (80 atoms): 226 s on 4 vCPUs (AMD EPYC).", "r²SCAN relaxation, 6 runs (80 atoms): 30 to 103 s each on 16 vCPUs (Intel Xeon).", "r²SCAN single point, 6 runs (80 atoms): 4 to 10 s each on 16 vCPUs (AMD EPYC, Intel Xeon).", "HSE06 single point, 6 runs (80 atoms): 16 to 52 s each on 16 vCPUs (AMD EPYC, Intel Xeon)."]}